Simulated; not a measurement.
{"material": "P6₃/mmc AgAlO₂(10-10) on R-3m RbDyS₂(10-14)", "family": "junctions of semiconductors and insulators", "design": {"substrate": "RbDyS2", "film": "AgAlO2", "fit": 1}, "method": "One abrupt interface between two stoichiometric slabs in vacuum, at 0 K, with the film strained to the substrate. Indices are on the axes of each space group's standard setting. Each crystal was relaxed beforehand in r²SCAN+rVV10 in VASP. The learned potential PET-MAD ranked its faces and endings, and with D3 chose the arrangement, and but for magnetic metals and some other magnets set the film's thinning and inner displacements and each slab's far face, which DFT holds as they are. r²SCAN+rVV10 in our DFT code (PAW, 480 eV, dipole correction) relaxed up to 6 Å on each side of the interface, and the same atoms of each slab alone, for up to three pairs of endings. The values are those of the pair with the highest work of separation less the cost of its two cuts, which is the potential's less what the bare slabs gain in DFT. Band edges are those of the unstrained bulk crystals in HSE06, plus any spin–orbit shift from r²SCAN in VASP, lined up by the atoms' potentials in each slab's middle, and followed to the interface along any field there.", "check_against_measurements": {"summary": "The valence offsets were compared with published measurements on 103 pairs, whatever face was measured, and the conduction offsets on 40, many of them derived from measured gaps. They were 0.91 and 0.93 eV off (root mean square). Half of the valence offsets were within 0.38 eV, but 19 missed by over 1 eV, and the worst by 3.9 eV. Sorted afterwards, those with a face that is said to be made neutral by a partly filled plane, or with a warning of a field, did no better than predicting no change, and those with a gap of over 6 eV were about 1.2 eV off. The work and the dipole are unchecked. About a fifth of the library was added after this comparison: most of its magnets, ordered alloys and semimetals, every crystal of over 24 atoms, and those with Pr, Nd or a noble gas.", "properties": {"valence offset": {"bar": "missed, with a mean error in a change of 0.92 eV, against a bar of 0.35 and 1.76 for predicting no change", "least_change_taken_as_resolved": "0.95 eV"}, "conduction offset": {"bar": "missed, with a mean error in a change of 0.70 eV, against a bar of 0.35 and 1.42 for predicting no change", "least_change_taken_as_resolved": "0.95 eV"}}}, "known_limit": "Where our DFT code holds a lanthanide's 4f shell in the core, it uses pslibrary's PAW files with an added f projector. That projector was set by agreement with VASP, so a repeat in VASP isn't wholly independent.", "warnings": ["The 4f electrons of Dy are held in the core, as for a trivalent atom, by pslibrary's PAW files with an added f projector that was set by agreement with VASP.", "Nothing tests how far the two crystals would react in time, or whether this interface could be grown. Other faces, endings or oxygen contents can give very different values."], "substrate": {"formula": "RbDyS2", "space_group": "R-3m", "lattice_lengths_A": [4.041, 4.041, 22.827], "face": "(10-14)", "cells_in_the_ending": 1, "outer_planes_before_relaxing": "RbDyS, S at 0.5 Å, RbDyS at 3.1 Å", "on_the_relaxed_bare_face": "each element's outermost atom lies at a depth of 0.0 Å for Rb, 0.1 Å for S and 0.5 Å for Dy", "hse06_gap_eV": 3.14, "r2scan_rvv10_gap_without_spin_orbit_coupling_eV": 2.6, "spin_orbit_coupling_included": true, "bare_ionisation_energy_eV": 5.16, "bare_electron_affinity_eV": 2.02}, "film": {"formula": "AgAlO2", "space_group": "P6_3/mmc", "lattice_lengths_A": [2.869, 2.869, 12.224], "face": "(10-10)", "cells_in_the_ending": 1, "outer_planes_before_relaxing": "AgO₂, Al₂ at 0.8 Å, AgO₂ at 1.7 Å, AgO₂ at 2.5 Å", "on_the_relaxed_bare_face": "each element's outermost atom lies at a depth of 0.0 Å for Ag, 0.2 Å for O and 1.0 Å for Al", "note": "The lattice lengths are the unstrained crystal's, and the bare levels the strained film's.", "hse06_gap_eV": 2.88, "r2scan_rvv10_gap_without_spin_orbit_coupling_eV": 1.92, "spin_orbit_coupling_included": true, "bare_ionisation_energy_eV": 6.5, "bare_electron_affinity_eV": 3.62}, "fit": "3 cells of AgAlO₂(10-10) on 3 of RbDyS₂(10-14), with [1-210] along [20-2-1], in 108.2 Å² and 276 atoms; the film is strained by +3.7% and −0.8% in the plane and −0.7% along its normal", "values": {"valence_offset_eV": -0.65, "conduction_offset_eV": -0.91, "work_of_separation_J_per_m2": 0.82, "shortest_distance_across_A": 2.27, "interface_dipole_eV": 0.69, "alignment": "staggered (type II), with the lower conduction edge in AgAlO₂ and the higher valence edge in RbDyS₂"}, "standard_errors": {}, "definitions": {"valence_offset_eV": "The film's valence edge less the substrate's.", "conduction_offset_eV": "The film's conduction edge less the substrate's.", "work_of_separation_J_per_m2": "The energy to part the interface into two relaxed slabs, with the film still strained.", "shortest_distance_across_A": "The shortest distance between an atom of the substrate and one of the film.", "interface_dipole_eV": "How far joining raises the film's levels against the substrate's, from where a common vacuum level puts them."}, "search": ["the learned potential PET-MAD, with D3's dispersion, relaxed 32 placings, and has a work of separation of 0.83 J/m² for this one", "RbDyS₂ ends, before relaxing and in one cell of its face, in RbDyS, S at 0.5 Å, RbDyS at 3.1 Å", "AgAlO₂ ends, before relaxing and in one cell of its face, in AgO₂, Al₂ at 0.8 Å, AgO₂ at 1.7 Å, AgO₂ at 2.5 Å", "the potential has no spin, and was given Y in place of Dy"], "other_endings": [], "bonding": "shortest distance across 2.27 Å (O–Dy, the film's atom first); contacts within 1.17 times their covalent radii and 0.7 Å of both atoms' shortest: O–Dy 1.8 per nm² at 2.27 Å, Ag–S 2.8 per nm² at 2.67–2.90 Å, O–Rb 3.7 per nm² at 2.82–2.87 Å, Al–Rb 1.8 per nm² at 3.41 Å, Ag–Rb 1.8 per nm² at 3.75–3.81 Å", "structure": {"cell_A": [[0.0, 8.926, 0.0], [-12.124, 0.0, 0.0], [0.0, 0.0, 53.76]], "symbols": "S Rb Dy S S Rb Dy S S Rb Dy S S Rb Dy S S Rb Dy S S Rb Dy S S Rb Dy S S Rb Dy S S Rb Dy S S Rb Dy S S Rb Dy S S Rb Dy S S Rb Dy S S Rb Dy S S Rb Dy S S Rb Dy S S Rb Dy S S Rb Dy S S Rb Dy S S Rb Dy S S Rb Dy S Ag O O Al Al Ag O O Ag O O Al Al Ag O O Ag O O Al Al Ag O O Ag O O Al Al Ag O O Ag O O Al Al Ag O O Ag O O Al Al Ag O O Ag O O Al Al Ag O O Ag O O Al Al Ag O O Ag O O Al Al Ag O O Ag O O Al Al Ag O O Ag O O Al Al Ag O O Ag O O Al Al Ag O O Ag O O Al Al Ag O O Ag O O Al Al Ag O O Ag O O Al Al Ag O O Ag O O Al Al Ag O O Ag O O Al Al Ag O O Ag O O Al Al Ag O O Ag O O Al Al Ag O O Ag O O Al Al Ag O O Ag O O Al Al Ag O O Ag O O Al Al Ag O O Ag O O Al Al Ag O O Ag O O Al Al Ag O O", "substrate_atoms": 84, "positions_from_the_learned_potential_A": [[-6.06, 0.53, 7.15], [-8.08, 6.78, 7.1], [-8.08, 2.26, 7.58], [-6.06, 4.17, 7.57], [-8.08, 2.36, 10.22], [-6.06, 8.65, 10.32], [-6.06, 4.27, 10.33], [-4.04, 6.1, 10.54], [-6.06, 4.21, 13.11], [-8.08, 1.61, 13.34], [-8.08, 6.07, 13.34], [-6.06, 7.93, 13.56], [-8.08, 6.04, 16.1], [-6.06, 3.44, 16.32], [-6.06, 7.9, 16.32], [-4.04, 0.84, 16.55], [-6.06, 7.87, 19.08], [-8.08, 5.27, 19.3], [-8.08, 0.8, 19.3], [-6.06, 2.67, 19.53], [-8.07, 0.77, 22.05], [-6.06, 7.08, 22.22], [-6.06, 2.66, 22.3], [-3.99, 4.5, 22.47], [-6.06, 2.63, 25.0], [-8.15, 0.01, 25.23], [-8.14, 4.48, 25.27], [-6.06, 6.24, 25.23], [-2.02, 0.53, 7.15], [-4.04, 6.78, 7.1], [-4.04, 2.26, 7.58], [-2.02, 4.17, 7.57], [-4.04, 2.36, 10.22], [-2.02, 8.65, 10.32], [-2.02, 4.27, 10.33], [-0.0, 6.1, 10.54], [-2.02, 4.21, 13.11], [-4.04, 1.61, 13.34], [-4.04, 6.07, 13.34], [-2.02, 7.93, 13.56], [-4.04, 6.04, 16.1], [-2.02, 3.44, 16.32], [-2.02, 7.9, 16.32], [-0.0, 0.84, 16.55], [-2.02, 7.87, 19.08], [-4.04, 5.27, 19.3], [-4.04, 0.8, 19.3], [-2.02, 2.67, 19.53], [-4.05, 0.77, 22.05], [-2.03, 7.14, 22.43], [-2.02, 2.62, 22.31], [-12.12, 4.55, 22.49], [-1.96, 2.61, 25.05], [-3.97, 0.01, 25.23], [-3.98, 4.48, 25.27], [-1.9, 6.21, 25.92], [-10.1, 0.53, 7.15], [-12.12, 6.78, 7.1], [-0.0, 2.26, 7.58], [-10.1, 4.17, 7.57], [-12.12, 2.36, 10.22], [-10.1, 8.65, 10.32], [-10.1, 4.27, 10.33], [-8.08, 6.1, 10.54], [-10.1, 4.21, 13.11], [-12.12, 1.61, 13.34], [-12.12, 6.07, 13.34], [-10.1, 7.93, 13.56], [-12.12, 6.04, 16.1], [-10.1, 3.44, 16.32], [-10.1, 7.9, 16.32], [-8.08, 0.84, 16.55], [-10.1, 7.87, 19.08], [-12.12, 5.27, 19.3], [-12.12, 0.8, 19.3], [-10.1, 2.67, 19.53], [-12.12, 0.75, 22.09], [-10.08, 7.14, 22.42], [-10.1, 2.62, 22.31], [-8.13, 4.5, 22.47], [-10.16, 2.61, 25.05], [-12.12, 0.06, 25.73], [-12.12, 4.48, 25.15], [-10.22, 6.21, 25.92], [-0.0, 6.02, 46.66], [-2.1, 6.02, 46.49], [-10.02, 6.02, 46.49], [-2.81, 7.51, 45.66], [-9.31, 7.51, 45.66], [-6.06, 0.06, 44.93], [-3.95, 0.07, 44.94], [-8.17, 0.07, 44.94], [-0.0, 7.5, 44.08], [-2.09, 7.5, 43.98], [-10.04, 7.51, 43.98], [-3.06, 6.02, 43.23], [-9.07, 6.02, 43.22], [-6.06, 7.5, 42.43], [-3.99, 7.51, 42.41], [-8.14, 7.51, 42.41], [-0.0, 6.01, 41.61], [-2.11, 6.02, 41.58], [-10.02, 6.02, 41.58], [-3.03, 7.51, 40.76], [-9.1, 7.51, 40.76], [-6.06, 0.06, 39.93], [-3.97, 0.07, 39.94], [-8.16, 0.08, 39.94], [-0.0, 7.49, 39.13], [-2.09, 7.51, 39.12], [-10.03, 7.51, 39.12], [-3.03, 6.02, 38.3], [-9.1, 6.02, 38.3], [-6.06, 7.5, 37.46], [-3.97, 7.5, 37.47], [-8.16, 7.51, 37.47], [-0.0, 6.01, 36.66], [-2.09, 6.02, 36.66], [-10.03, 6.02, 36.66], [-3.03, 7.51, 35.83], [-9.1, 7.51, 35.83], [-6.06, 0.06, 35.0], [-3.97, 0.07, 35.0], [-8.16, 0.08, 35.0], [-0.0, 7.49, 34.2], [-2.09, 7.51, 34.19], [-10.03, 7.51, 34.19], [-3.03, 6.02, 33.36], [-9.1, 6.02, 33.36], [-6.06, 7.5, 32.53], [-3.96, 7.49, 32.53], [-8.17, 7.5, 32.53], [-0.0, 6.01, 31.7], [-2.09, 6.01, 31.7], [-10.04, 6.02, 31.7], [-3.01, 7.49, 30.9], [-9.12, 7.49, 30.9], [-6.06, 0.07, 30.07], [-3.97, 0.08, 30.19], [-8.15, 0.08, 30.19], [-12.12, 7.51, 29.18], [-2.08, 7.53, 29.21], [-10.05, 7.54, 29.2], [-3.07, 6.06, 28.33], [-9.04, 6.06, 28.33], [-6.06, 7.52, 27.59], [-3.96, 7.58, 27.7], [-8.16, 7.58, 27.7], [-0.0, 0.07, 46.66], [-2.1, 0.07, 46.49], [-10.02, 0.07, 46.49], [-2.81, 1.56, 45.66], [-9.31, 1.56, 45.66], [-6.06, 3.04, 44.93], [-3.95, 3.04, 44.94], [-8.17, 3.04, 44.94], [-0.0, 1.55, 44.08], [-2.09, 1.55, 43.98], [-10.04, 1.56, 43.98], [-3.06, 0.07, 43.23], [-9.07, 0.07, 43.22], [-6.06, 1.55, 42.43], [-3.99, 1.55, 42.41], [-8.14, 1.56, 42.41], [-0.0, 0.06, 41.61], [-2.11, 0.07, 41.58], [-10.02, 0.07, 41.58], [-3.03, 1.55, 40.76], [-9.1, 1.56, 40.76], [-6.06, 3.03, 39.93], [-3.97, 3.04, 39.94], [-8.16, 3.05, 39.94], [-0.0, 1.54, 39.13], [-2.09, 1.56, 39.12], [-10.03, 1.56, 39.12], [-3.03, 0.07, 38.3], [-9.1, 0.07, 38.3], [-6.06, 1.55, 37.46], [-3.97, 1.55, 37.47], [-8.16, 1.56, 37.47], [-0.0, 0.06, 36.66], [-2.09, 0.07, 36.66], [-10.03, 0.07, 36.66], [-3.03, 1.55, 35.83], [-9.1, 1.56, 35.83], [-6.06, 3.03, 35.0], [-3.97, 3.04, 35.0], [-8.16, 3.05, 35.0], [-0.0, 1.54, 34.2], [-2.09, 1.56, 34.19], [-10.03, 1.56, 34.19], [-3.03, 0.07, 33.36], [-9.1, 0.07, 33.36], [-6.06, 1.55, 32.54], [-3.96, 1.56, 32.55], [-8.17, 1.57, 32.55], [-0.0, 0.05, 31.73], [-2.08, 0.06, 31.73], [-10.05, 0.07, 31.73], [-3.0, 1.56, 30.94], [-9.13, 1.56, 30.94], [-6.06, 3.03, 30.08], [-3.98, 3.04, 30.12], [-8.15, 3.04, 30.12], [-12.12, 1.55, 29.24], [-2.08, 1.55, 29.22], [-10.04, 1.55, 29.22], [-3.23, 0.07, 28.55], [-8.89, 0.07, 28.55], [-6.06, 1.57, 27.53], [-3.91, 1.52, 27.66], [-8.21, 1.52, 27.66], [-0.0, 3.04, 46.66], [-2.1, 3.04, 46.49], [-10.02, 3.05, 46.49], [-2.81, 4.53, 45.66], [-9.31, 4.54, 45.66], [-6.06, 6.01, 44.93], [-3.95, 6.02, 44.94], [-8.17, 6.02, 44.94], [-0.0, 4.52, 44.08], [-2.09, 4.53, 43.98], [-10.04, 4.53, 43.98], [-3.06, 3.04, 43.23], [-9.07, 3.05, 43.22], [-6.06, 4.52, 42.43], [-3.99, 4.53, 42.41], [-8.14, 4.53, 42.41], [-0.0, 3.04, 41.61], [-2.11, 3.04, 41.58], [-10.02, 3.05, 41.58], [-3.03, 4.53, 40.76], [-9.1, 4.53, 40.76], [-6.06, 6.01, 39.93], [-3.97, 6.02, 39.94], [-8.16, 6.03, 39.94], [-0.0, 4.52, 39.13], [-2.09, 4.53, 39.12], [-10.03, 4.53, 39.12], [-3.03, 3.04, 38.3], [-9.1, 3.05, 38.3], [-6.06, 4.52, 37.46], [-3.97, 4.53, 37.47], [-8.16, 4.54, 37.47], [-0.0, 3.03, 36.66], [-2.09, 3.05, 36.66], [-10.03, 3.05, 36.66], [-3.03, 4.53, 35.83], [-9.1, 4.53, 35.83], [-6.06, 6.01, 35.0], [-3.97, 6.02, 35.0], [-8.16, 6.03, 35.0], [-0.0, 4.52, 34.2], [-2.09, 4.53, 34.19], [-10.03, 4.53, 34.19], [-3.03, 3.04, 33.36], [-9.1, 3.05, 33.36], [-6.06, 4.53, 32.53], [-3.96, 4.53, 32.52], [-8.16, 4.54, 32.52], [-12.12, 3.05, 31.72], [-2.08, 3.05, 31.71], [-10.04, 3.05, 31.71], [-3.02, 4.54, 30.87], [-9.11, 4.55, 30.87], [-6.06, 6.02, 30.06], [-3.95, 6.0, 30.03], [-8.18, 6.01, 30.03], [-12.12, 4.52, 29.14], [-2.09, 4.5, 29.15], [-10.03, 4.51, 29.14], [-3.17, 3.0, 28.48], [-8.95, 3.0, 28.48], [-6.06, 4.54, 27.62], [-3.91, 4.45, 27.54], [-8.21, 4.45, 27.54]], "relaxed_positions_A": [[-6.06, 0.53, 7.15], [-8.08, 6.78, 7.1], [-8.08, 2.26, 7.58], [-6.06, 4.17, 7.57], [-8.08, 2.36, 10.22], [-6.06, 8.65, 10.32], [-6.06, 4.27, 10.33], [-4.04, 6.1, 10.54], [-6.06, 4.21, 13.11], [-8.08, 1.61, 13.34], [-8.08, 6.07, 13.34], [-6.06, 7.93, 13.56], [-8.08, 6.04, 16.1], [-6.06, 3.44, 16.32], [-6.06, 7.9, 16.32], [-4.04, 0.84, 16.55], [-6.06, 7.87, 19.08], [-8.08, 5.27, 19.3], [-8.08, 0.8, 19.3], [-6.06, 2.67, 19.53], [-8.07, 0.78, 22.05], [-6.06, 7.08, 22.21], [-6.06, 2.67, 22.28], [-3.99, 4.5, 22.48], [-6.06, 2.62, 25.0], [-8.14, -0.0, 25.22], [-8.15, 4.47, 25.26], [-6.06, 6.23, 25.23], [-2.02, 0.53, 7.15], [-4.04, 6.78, 7.1], [-4.04, 2.26, 7.58], [-2.02, 4.17, 7.57], [-4.04, 2.36, 10.22], [-2.02, 8.65, 10.32], [-2.02, 4.27, 10.33], [-0.0, 6.1, 10.54], [-2.02, 4.21, 13.11], [-4.04, 1.61, 13.34], [-4.04, 6.07, 13.34], [-2.02, 7.93, 13.56], [-4.04, 6.04, 16.1], [-2.02, 3.44, 16.32], [-2.02, 7.9, 16.32], [0.0, 0.84, 16.55], [-2.02, 7.87, 19.08], [-4.04, 5.27, 19.3], [-4.04, 0.8, 19.3], [-2.02, 2.67, 19.53], [-4.05, 0.78, 22.05], [-2.03, 7.14, 22.41], [-2.03, 2.61, 22.29], [-12.12, 4.54, 22.5], [-1.96, 2.6, 25.06], [-3.98, -0.0, 25.22], [-3.97, 4.46, 25.26], [-1.9, 6.2, 25.92], [-10.1, 0.53, 7.15], [-12.12, 6.78, 7.1], [-0.0, 2.26, 7.58], [-10.1, 4.17, 7.57], [-12.12, 2.36, 10.22], [-10.1, 8.65, 10.32], [-10.1, 4.27, 10.33], [-8.08, 6.1, 10.54], [-10.1, 4.21, 13.11], [-12.12, 1.61, 13.34], [-12.12, 6.07, 13.34], [-10.1, 7.93, 13.56], [-12.12, 6.04, 16.1], [-10.1, 3.44, 16.32], [-10.1, 7.9, 16.32], [-8.08, 0.84, 16.55], [-10.1, 7.87, 19.08], [-12.12, 5.27, 19.3], [-12.12, 0.8, 19.3], [-10.1, 2.67, 19.53], [-12.12, 0.76, 22.09], [-10.09, 7.14, 22.41], [-10.1, 2.61, 22.29], [-8.13, 4.5, 22.48], [-10.17, 2.6, 25.06], [-12.12, 0.04, 25.71], [-12.12, 4.45, 25.13], [-10.22, 6.2, 25.91], [0.0, 6.01, 46.64], [-2.1, 6.01, 46.47], [-10.02, 6.02, 46.47], [-2.81, 7.5, 45.65], [-9.31, 7.51, 45.65], [-6.06, 0.06, 44.91], [-3.95, 0.06, 44.93], [-8.17, 0.06, 44.93], [0.0, 7.49, 44.06], [-2.09, 7.5, 43.97], [-10.04, 7.5, 43.97], [-3.06, 6.01, 43.21], [-9.07, 6.02, 43.21], [-6.06, 7.5, 42.41], [-3.98, 7.5, 42.39], [-8.14, 7.5, 42.39], [0.0, 6.01, 41.59], [-2.1, 6.01, 41.57], [-10.02, 6.02, 41.57], [-3.03, 7.5, 40.75], [-9.09, 7.51, 40.75], [-6.06, 0.05, 39.92], [-3.97, 0.06, 39.92], [-8.15, 0.07, 39.92], [0.0, 7.49, 39.12], [-2.09, 7.5, 39.11], [-10.03, 7.5, 39.11], [-3.03, 6.01, 38.28], [-9.09, 6.02, 38.28], [-6.06, 7.49, 37.45], [-3.97, 7.5, 37.45], [-8.15, 7.51, 37.45], [0.0, 6.0, 36.65], [-2.09, 6.02, 36.64], [-10.03, 6.02, 36.64], [-3.03, 7.5, 35.81], [-9.09, 7.51, 35.81], [-6.06, 0.05, 34.98], [-3.97, 0.06, 34.99], [-8.15, 0.07, 34.99], [0.0, 7.49, 34.18], [-2.09, 7.5, 34.17], [-10.03, 7.5, 34.17], [-3.03, 6.01, 33.35], [-9.09, 6.02, 33.35], [-6.06, 7.5, 32.5], [-3.96, 7.49, 32.52], [-8.16, 7.49, 32.52], [0.0, 6.01, 31.67], [-2.08, 6.01, 31.69], [-10.04, 6.01, 31.69], [-3.01, 7.48, 30.88], [-9.12, 7.49, 30.88], [-6.06, 0.07, 30.02], [-3.97, 0.08, 30.18], [-8.15, 0.08, 30.18], [-12.12, 7.51, 29.17], [-2.07, 7.53, 29.2], [-10.05, 7.54, 29.2], [-3.08, 6.05, 28.31], [-9.05, 6.05, 28.31], [-6.06, 7.51, 27.56], [-3.96, 7.57, 27.7], [-8.16, 7.58, 27.7], [0.0, 0.06, 46.64], [-2.1, 0.06, 46.47], [-10.02, 0.07, 46.47], [-2.81, 1.55, 45.65], [-9.31, 1.56, 45.65], [-6.06, 3.03, 44.91], [-3.95, 3.04, 44.93], [-8.17, 3.04, 44.93], [0.0, 1.54, 44.06], [-2.09, 1.55, 43.97], [-10.04, 1.55, 43.97], [-3.06, 0.06, 43.21], [-9.07, 0.07, 43.21], [-6.06, 1.55, 42.41], [-3.98, 1.55, 42.39], [-8.14, 1.55, 42.39], [0.0, 0.06, 41.59], [-2.1, 0.06, 41.57], [-10.02, 0.07, 41.57], [-3.03, 1.55, 40.75], [-9.09, 1.56, 40.75], [-6.06, 3.03, 39.92], [-3.97, 3.04, 39.92], [-8.15, 3.05, 39.92], [0.0, 1.54, 39.12], [-2.09, 1.55, 39.11], [-10.03, 1.55, 39.11], [-3.03, 0.06, 38.28], [-9.09, 0.07, 38.28], [-6.06, 1.54, 37.45], [-3.97, 1.55, 37.45], [-8.15, 1.56, 37.45], [0.0, 0.05, 36.65], [-2.09, 0.07, 36.64], [-10.03, 0.07, 36.64], [-3.03, 1.55, 35.81], [-9.09, 1.56, 35.81], [-6.06, 3.03, 34.98], [-3.97, 3.04, 34.99], [-8.15, 3.05, 34.99], [0.0, 1.54, 34.18], [-2.09, 1.55, 34.17], [-10.03, 1.55, 34.17], [-3.03, 0.06, 33.35], [-9.09, 0.07, 33.35], [-6.06, 1.55, 32.51], [-3.96, 1.56, 32.54], [-8.16, 1.56, 32.54], [-0.0, 0.05, 31.7], [-2.07, 0.06, 31.72], [-10.05, 0.06, 31.72], [-3.0, 1.56, 30.92], [-9.12, 1.56, 30.92], [-6.06, 3.03, 30.05], [-3.97, 3.04, 30.1], [-8.15, 3.04, 30.1], [-12.12, 1.55, 29.2], [-2.08, 1.54, 29.22], [-10.04, 1.55, 29.22], [-3.22, 0.07, 28.54], [-8.9, 0.07, 28.54], [-6.06, 1.59, 27.5], [-3.9, 1.52, 27.65], [-8.22, 1.52, 27.65], [0.0, 3.04, 46.64], [-2.1, 3.04, 46.47], [-10.02, 3.04, 46.47], [-2.81, 4.53, 45.65], [-9.31, 4.53, 45.65], [-6.06, 6.01, 44.91], [-3.95, 6.01, 44.93], [-8.17, 6.02, 44.93], [0.0, 4.52, 44.06], [-2.09, 4.53, 43.97], [-10.04, 4.53, 43.97], [-3.06, 3.04, 43.21], [-9.07, 3.04, 43.21], [-6.06, 4.52, 42.41], [-3.98, 4.53, 42.39], [-8.14, 4.53, 42.39], [0.0, 3.03, 41.59], [-2.1, 3.04, 41.57], [-10.02, 3.04, 41.57], [-3.03, 4.53, 40.75], [-9.09, 4.53, 40.75], [-6.06, 6.01, 39.92], [-3.97, 6.01, 39.92], [-8.15, 6.02, 39.92], [0.0, 4.52, 39.12], [-2.09, 4.53, 39.11], [-10.03, 4.53, 39.11], [-3.03, 3.04, 38.28], [-9.09, 3.04, 38.28], [-6.06, 4.52, 37.45], [-3.97, 4.53, 37.45], [-8.15, 4.53, 37.45], [0.0, 3.03, 36.65], [-2.09, 3.04, 36.64], [-10.03, 3.04, 36.64], [-3.03, 4.53, 35.81], [-9.09, 4.53, 35.81], [-6.06, 6.01, 34.98], [-3.97, 6.01, 34.99], [-8.15, 6.02, 34.99], [0.0, 4.52, 34.18], [-2.09, 4.53, 34.17], [-10.03, 4.53, 34.17], [-3.03, 3.04, 33.35], [-9.09, 3.04, 33.35], [-6.06, 4.53, 32.51], [-3.96, 4.53, 32.51], [-8.16, 4.54, 32.51], [-12.12, 3.05, 31.69], [-2.08, 3.05, 31.7], [-10.04, 3.05, 31.7], [-3.02, 4.54, 30.86], [-9.11, 4.54, 30.86], [-6.06, 6.03, 30.03], [-3.94, 6.0, 30.02], [-8.18, 6.0, 30.02], [-12.12, 4.52, 29.1], [-2.09, 4.5, 29.13], [-10.04, 4.5, 29.13], [-3.17, 2.99, 28.46], [-8.95, 3.0, 28.46], [-6.06, 4.55, 27.59], [-3.9, 4.44, 27.53], [-8.22, 4.44, 27.53]], "largest_force_eV_per_A": 0.056}, "run_times": ["structure search with the learned potential PET-MAD and D3 (276 atoms): 1,191 s on 16 vCPUs (AMD EPYC).", "r²SCAN+rVV10 potentials and edges of a bulk crystal in our DFT code, 2 runs (4 to 8 atoms): 3 to 4 s each on 16 vCPUs (AMD EPYC).", "HSE06 band edges of a bulk crystal in our DFT code (4 atoms): 16 s on 16 vCPUs (AMD EPYC).", "HSE06 band edges of a bulk crystal in our DFT code (8 atoms): 8 s on 16 vCPUs (AMD EPYC).", "r²SCAN+rVV10 relaxation of a slab in our DFT code, 3 runs (84 to 276 atoms): 92 to 1,182 s each on 16 vCPUs (Intel Xeon).", "r²SCAN+rVV10 single point of a slab in our DFT code (276 atoms): 248 s on 60 vCPUs (Intel Xeon).", "r²SCAN+rVV10 single point of a slab in our DFT code, 2 runs (84 to 192 atoms): 125 to 130 s each on 16 vCPUs (AMD EPYC, Intel Xeon)."]}